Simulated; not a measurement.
{"formula": "CaRhIr2B2", "space_group": "Cmmm", "property": "Bader charges", "method": {"name": "r²SCAN, with Bader's analysis of the density", "program": "our DFT code", "known_error": "In our tests on over 100 crystals, our DFT code's and VASP's mean charges of an element differed by 0.01 e in the median, and by about 0.3 e at most, in perchlorates, where our DFT code's match a calculation with all the electrons."}, "notes": ["A Bader charge is not an oxidation state: in a salt it's usually smaller, and in an alloy it also counts how the atoms share the space.", "Our own script averages the atoms' charges, and gives any maximum of the density on a bond between two like atoms of a non-metal or metalloid to those atoms.", "Electrons between the atoms, as in an electride, count as an atom's unless the density has a maximum there.", "The values leave out spin–orbit coupling."], "values": {"mean_charges_e": {"Ca": 1.39, "Rh": -0.32, "Ir": -0.57, "B": 0.04}, "mean_basin_volumes_Å3": {"Ca": 12.1, "Rh": 16.3, "Ir": 18.3, "B": 7.0}}, "structure": {"cell": {"a": 5.606, "b": 9.66, "c": 2.92}, "sites": [["Ca", "2a", 0, 0, 0], ["Rh", "2c", 0.5, 0, 0.5], ["Ir", "4f", 0.25, 0.25, 0.5], ["B", "4i", 0, 0.3325, 0]], "relaxed_in": "r²SCAN", "starting_structure": "a guess, made by putting other elements into another crystal's structure, and relaxing or resizing it with learned potentials"}, "ground_state": {"method": "r²SCAN", "program": "our DFT code", "energy_above_hull_meV_per_atom": 14, "magnetic_order": "none"}, "run_times": {"this_property": ["Our DFT code, r²SCAN single point with Bader charges (6 atoms, 1,080 k-points): 27 s on 4 vCPUs (AMD EPYC)."]}}